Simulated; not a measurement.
{"property": "nucleation of a metal on a surface: a small cluster, flat against heaped", "metal": "W", "atoms": 6, "substrate": "bare wurtzite ZnO(10-10)", "series": ["W clusters on bare wurtzite ZnO(10-10), by the number of atoms", "Clusters of 6 atoms on bare wurtzite ZnO(10-10), by the metal", "Clusters of 6 W atoms, by the substrate"], "slab": "The slab was cut from the bulk crystal, with 4 bilayers, of which the lowest 2 are held. Its back is bare and relaxed. Its cell has 128 atoms.", "method": "Plane-wave PAW DFT, with a dipole correction, a 2×2 k-mesh shifted off Γ and 0.03 eV of Gaussian smearing, from which the energies are extrapolated to none. r²SCAN+rVV10 (cutoff 570 eV) chose the structures. PBEsol (510 eV) and rev-vdW-DF2 (510 eV) relaxed those again wherever they give a value, with no wider search. All are on r²SCAN+rVV10's lattice. HSE06+D3(BJ) (510 eV) gives single points on r²SCAN+rVV10's structures. In the DFT code each final energy had a search for lower electronic states with collinear spins, which doesn't try every magnetic order. There is no spin–orbit, zero-point or thermal term, and no vibrations were calculated. The free atom is in each method's lowest state, which needn't be the real atom's.", "search": "The learned potentials PET-MAD-S v1.6.0 and PET-OMat-S v1.0.0 (with D3) and a third one relaxed 530 random, grown and altered starts, and any that split or came within 4.3 Å of its periodic image was dropped. r²SCAN+rVV10 at 450 eV on a 1×1 k-mesh shifted off Γ began to relax 25 of their low structures, and went on with 8, of which 3 had the full settings. A potential also chose some of the relaxations' steps, but every structure here ends on DFT's own forces (at most 0.06 eV/Å, or 0.08 in the other relaxed methods).", "definitions": "A cluster is heaped if an atom sits on top of others, or stands over 1.2 Å above one and clearly further from the slab, so an upright one counts. Any other is called flat, and can be tilted, puckered or even three-dimensional. Either may be a saddle. One under which a bond of the slab has parted counts apart, as reacted. Reactions, alloying and defects weren't searched for. But for their difference, the energies are of the lower of flat and heaped, and a positive binding is a gain.", "known_errors": "This method missed our own marks against measurements. In r²SCAN+rVV10, dimers' binding on metals had a median error of 47% (0.09 eV; always guessing the measured median gives 34%), too strong in 6 of 14, with the right sign in 10 of 11 changes over 0.1 eV. Lone atoms' binding, nearly all on metals, had a median error of 26% (0.53 eV; always guessing the measured median gives 15%), too strong in 21 of 26, with the right sign in 48 of 62 changes over 0.1 eV. Whether the flat cluster of six is the lower gave the observed wetting in 50 of 59 pairs, and wrongly said 'wets' in 9 and 'does not wet' in 0, while guessing that metals alone are wetted gets 50. No nitride, silica or passivated face was among these. A search of twice the effort from another seed, on 25 random pairs of this sort, ended over 0.1 eV lower for 8 of 129 structures and as much higher for 1 (by at most 1.2 eV, or 11% of that one's binding against free atoms). It found 6 forms that the first hadn't, and missed 3. With a denser mesh (and a metal one layer thicker) or a wider sheet, the binding per atom of 12 clusters of four against free atoms moved by at most 0.09 eV (2%). Heaped less flat moved by at most 0.11 eV (10% of its mean size), but for one case whose new search missed the lowest heap, by 2.0 eV.", "doubts": ["Some of these results are doubtful; see the notes after them."], "note": "Its flat form's atoms differ in height by 1.2 Å, so that form isn't a level layer.", "energies_eV": {"heaped less flat, for the whole cluster (positive if flat is lower)": {"r²SCAN+rVV10": -0.76, "PBEsol": -1.78, "rev-vdW-DF2": -1.45, "HSE06+D3(BJ)": -0.41}, "binding per atom, against lone adatoms": {"r²SCAN+rVV10": 2.88, "PBEsol": 3.68, "rev-vdW-DF2": 3.33, "HSE06+D3(BJ)": 2.65}, "binding of the last atom, against a lone adatom": {"r²SCAN+rVV10": 3.85, "PBEsol": 4.62, "rev-vdW-DF2": 4.25}, "energy per atom over the bulk metal": {"r²SCAN+rVV10": 2.74, "PBEsol": 2.6, "rev-vdW-DF2": 2.43}, "binding per atom, against free atoms": {"r²SCAN+rVV10": 5.61, "PBEsol": 6.55, "rev-vdW-DF2": 6.3, "HSE06+D3(BJ)": 5.39}, "binding against two clusters, of 4 and 2 atoms": {"r²SCAN+rVV10": 4.2, "PBEsol": 4.67, "rev-vdW-DF2": 4.22, "HSE06+D3(BJ)": 4.26}, "binding against two clusters, of 3 and 3 atoms": {"r²SCAN+rVV10": 4.61, "PBEsol": 5.16, "rev-vdW-DF2": 4.8}}, "agreement_on_the_sign": {"heaped less flat, for the whole cluster (positive if flat is lower)": "all 4 methods agree", "binding per atom, against lone adatoms": "all 4 methods agree"}, "reacted_over_the_lowest_intact_in_r²SCAN+rVV10_eV": -2.44, "structures_in_r²SCAN+rVV10": {"surface_cell_ang": [[12.9, 0.0], [0.0, 10.39]], "flat": {"shape": "three-dimensional", "raised_atoms": 0, "distances_between_neighbours_ang": [2.3, 2.33, 2.34, 2.53, 2.53, 2.62, 2.7, 2.83, 2.86], "each_atom's_nearest_in_the_slab_ang": ["Zn 2.79", "O 2.00", "O 1.91", "Zn 2.64", "O 1.91", "O 1.99"], "heights_over_the_clean_slab's_highest_atom_but_H_ang": [2.66, 1.86, 1.43, 2.62, 1.44, 1.77], "largest_move_of_a_slab_atom_but_H_ang": 0.98, "bader_charge_e": 1.91, "atoms'_Hirshfeld_moments_muB": [-1.1, 0.9, -0.2, -0.1, 0.0, -1.5], "moment_of_the_cell_muB": -2.0, "highest_filled_and_lowest_empty_level_on_the_mesh_from_the_vacuum_eV": [-4.52, -4.02], "binding_within_the_cluster_lifted_off_and_frozen_eV": 20.83, "binding_of_that_frozen_cluster_to_the_slab_eV": 12.09, "distance_to_its_periodic_image_ang": 5.8, "atoms_from_its_middle_ang": ["W -0.62 0.09 0.70", "W 0.86 -2.22 -0.11", "W -1.43 2.26 -0.53", "W 1.71 0.04 0.66", "W 0.91 2.14 -0.52", "W -1.43 -2.32 -0.20"], "nearest_slab_atoms_ang": ["O -1.85 1.74 -2.32", "O 1.31 1.81 -2.36", "O -1.81 -3.45 -1.79", "O 1.41 -3.36 -1.66", "Zn 1.39 -0.25 -1.94", "Zn -1.72 -0.26 -1.85", "Zn -1.72 4.87 -1.61", "Zn 1.38 4.77 -1.48", "Zn -0.27 2.71 -3.18", "Zn -0.16 -2.81 -2.85", "Zn -3.58 2.55 -2.93", "Zn 3.10 2.55 -2.89", "Zn -3.43 -2.74 -2.81", "O -0.18 -0.82 -3.01"]}, "heaped": {"shape": "three-dimensional", "raised_atoms": 2, "distances_between_neighbours_ang": [2.32, 2.33, 2.34, 2.44, 2.44, 2.53, 2.54, 2.64, 2.79, 2.81, 2.94], "each_atom's_nearest_in_the_slab_ang": ["Zn 3.83", "O 2.00", "Zn 4.38", "O 2.00", "O 2.05", "O 2.07"], "heights_over_the_clean_slab's_highest_atom_but_H_ang": [3.48, 1.94, 3.77, 1.66, 1.97, 1.73], "largest_move_of_a_slab_atom_but_H_ang": 0.36, "bader_charge_e": 1.82, "atoms'_Hirshfeld_moments_muB": [-0.1, 0.2, 0.0, 0.1, -0.3, 0.0], "moment_of_the_cell_muB": 0.0, "highest_filled_and_lowest_empty_level_on_the_mesh_from_the_vacuum_eV": [-3.5, -3.21], "binding_within_the_cluster_lifted_off_and_frozen_eV": 23.21, "binding_of_that_frozen_cluster_to_the_slab_eV": 10.47, "distance_to_its_periodic_image_ang": 7.5, "atoms_from_its_middle_ang": ["W -1.81 -0.09 1.06", "W -0.82 1.53 -0.48", "W 0.50 -0.12 1.34", "W -0.85 -1.40 -0.76", "W 1.50 1.35 -0.46", "W 1.48 -1.28 -0.69"], "nearest_slab_atoms_ang": ["O -1.28 2.45 -2.20", "O -1.33 -2.73 -2.18", "O 1.95 2.34 -2.20", "O 2.00 -2.66 -2.14", "Zn -1.29 0.34 -2.71", "Zn 1.87 0.34 -2.80", "Zn 0.35 -2.08 -3.34", "Zn 0.36 3.04 -3.24"]}, "reacted": {"shape": "three-dimensional", "distances_between_neighbours_ang": [2.34, 2.47, 2.48, 2.54, 2.54, 2.55, 2.57, 2.63, 2.67, 2.74, 2.78, 3.12], "each_atom's_nearest_in_the_slab_ang": ["Zn 2.55", "O 3.86", "O 2.70, Zn 2.78", "O 1.79", "O 1.82", "O 1.95, O 2.00"], "heights_over_the_clean_slab's_highest_atom_but_H_ang": [2.23, 3.44, 1.72, 1.4, 1.53, -0.18], "slab_bonds_parted": {"O–Zn": 8}, "largest_move_of_a_slab_atom_but_H_ang": 3.78, "bader_charge_e": 2.85, "atoms'_Hirshfeld_moments_muB": [0.0, 0.0, 0.0, 0.0, 0.0, 0.0], "moment_of_the_cell_muB": 0.0, "highest_filled_and_lowest_empty_level_on_the_mesh_from_the_vacuum_eV": [-4.13, -3.51], "distance_to_its_periodic_image_ang": 7.8, "atoms_from_its_middle_ang": ["W 1.59 -0.93 0.54", "W -0.34 0.21 1.74", "W -0.79 -1.32 0.03", "W -1.87 1.23 -0.29", "W 0.67 1.43 -0.16", "W 0.74 -0.62 -1.87"], "nearest_slab_atoms_ang": ["O -2.67 2.82 -0.15", "O 1.24 3.16 -0.17", "O 2.21 -1.54 -2.78", "O -0.84 -1.54 -2.66", "Zn -2.76 -0.61 -1.80", "Zn 3.45 0.78 0.16", "Zn -0.86 1.72 -2.62", "Zn 2.28 1.63 -2.58", "Zn 3.79 -0.95 -1.55", "Zn -4.00 1.67 -2.49", "Zn -0.92 -0.89 -4.57", "Zn 2.33 -0.86 -4.66", "Zn 0.79 4.33 -1.66", "Zn -2.46 4.28 -1.57", "Zn 2.29 -3.57 -2.54"]}}, "states_in_HSE06+D3(BJ)": {"flat": {"moment_of_the_cell_muB": -2.0, "highest_filled_and_lowest_empty_level_on_the_mesh_from_the_vacuum_eV": [-4.62, -3.62]}, "heaped": {"moment_of_the_cell_muB": 0.0, "highest_filled_and_lowest_empty_level_on_the_mesh_from_the_vacuum_eV": [-3.19, -2.93]}, "clean slab": {"band_edges_from_the_vacuum_on_a_2x2_mesh_through_Gamma_eV": [-6.7, -4.17]}, "D3's_part_of_heaped_less_flat_which_can_jump_with_coordination_eV": 0.36}, "lone_adatom": {"binding_against_the_free_atom_eV": {"r²SCAN+rVV10": 2.73, "PBEsol": 2.86, "rev-vdW-DF2": 2.98, "HSE06+D3(BJ)": 2.74}, "in_r²SCAN+rVV10": {"each_atom's_nearest_in_the_slab_ang": ["O 1.96"], "heights_over_the_clean_slab's_highest_atom_but_H_ang": [1.66], "largest_move_of_a_slab_atom_but_H_ang": 0.61, "bader_charge_e": 0.5, "atoms'_Hirshfeld_moments_muB": [3.8], "moment_of_the_cell_muB": 4.0, "highest_filled_and_lowest_empty_level_on_the_mesh_from_the_vacuum_eV": [-4.69, -3.92]}}, "free_atom's_unpaired_electrons": {"r²SCAN+rVV10": 6.0, "PBEsol": 6.0, "rev-vdW-DF2": 6.0, "HSE06+D3(BJ)": 6.0}, "bulk_metal_cohesive_energy_eV": {"r²SCAN+rVV10": 8.35, "PBEsol": 9.14, "rev-vdW-DF2": 8.73}, "clean_slab_in_r²SCAN+rVV10": {"band_edges_from_the_vacuum_on_a_2x2_mesh_through_Gamma_eV": [-5.91, -4.65]}, "other_runs": "Those of the lone adatom, the clean slab and the other references are in this pair's record of two atoms, and each smaller cluster's in its own.", "notes_on_the_results": {"doubts": ["With 5 and 6 W a learned potential gave a lower structure that came too near its periodic image, such as an endless chain, so a larger cell may hold a lower and longer shape.", "With 1, 2, 3, 4, 5 and 6 W a reacted structure lies lower in r²SCAN+rVV10, so the intact ones that the energies use are only metastable.", "The program questioned the state or energy of the flat cluster in HSE06+D3(BJ) (dispersion_reference_change) and the heaped cluster in HSE06+D3(BJ) (dispersion_reference_change, gap_may_close)."]}, "run_times": ["relaxations with a learned potential, and not DFT, 5 runs (134 atoms): 1 to 29 s each on one shared H100.", "search for a cluster's structures on the learned potential PET-MAD-S v1.6.0 (134 atoms): 1,022 s on 8 vCPUs (AMD EPYC).", "search for a cluster's structures on the learned potential PET-OMat-S v1.0.0 (134 atoms): 863 s on 8 vCPUs (AMD EPYC).", "r²SCAN+rVV10 points of a first look at a cluster, in the DFT code, 9 runs (134 atoms): 350 to 1,061 s each on 8 vCPUs (AMD EPYC, AMD EPYC 9755, Intel Xeon).", "r²SCAN+rVV10 points of a first look at a cluster (first steps chosen on PET-OMat-S v1.0.0, corrected to them), in the DFT code, 8 runs (134 atoms): 424 to 2,000 s each on 8 vCPUs (AMD EPYC, Intel Xeon).", "r²SCAN+rVV10 points of a first look at a cluster (first steps chosen on PET-MAD-S v1.6.0, corrected to them), in the DFT code, 8 runs (134 atoms): 578 to 1,647 s each on 8 vCPUs (AMD EPYC, AMD EPYC 9755, Intel Xeon).", "r²SCAN+rVV10 points that relax a cluster (first steps chosen on PET-MAD-S v1.6.0, corrected to them), in the DFT code, 3 runs (134 atoms): 194 to 951 s each on 8 vCPUs (AMD EPYC, Intel Xeon).", "r²SCAN+rVV10 points that relax a cluster, in the DFT code, 3 runs (134 atoms): 285 to 2,066 s each on 8 vCPUs (AMD EPYC, AMD EPYC 9755, Intel Xeon).", "r²SCAN+rVV10 points that relax a cluster (first steps chosen on PET-OMat-S v1.0.0, corrected to them), in the DFT code, 2 runs (134 atoms): 917 to 1,595 s each on 8 vCPUs (AMD EPYC, AMD EPYC 9755).", "r²SCAN+rVV10 points that relax a cluster, with the search for lower states, in the DFT code, 4 runs (134 atoms): 1,002 to 7,992 s each on 16 vCPUs (Intel Xeon).", "PBEsol points that relax a cluster, with the search for lower states, in the DFT code, 2 runs (134 atoms): 411 to 629 s each on 16 vCPUs (AMD EPYC, Intel Xeon 6975P-C).", "rev-vdW-DF2 points that relax a cluster, with the search for lower states, in the DFT code, 2 runs (134 atoms): 487 to 517 s each on 16 vCPUs (AMD EPYC, Intel Xeon).", "HSE06+D3(BJ) single point of a cluster on its slab, with the search for lower states, in the DFT code, 2 runs (134 atoms): 9,809 to 10,968 s each on 32 vCPUs (Intel Xeon).", "r²SCAN+rVV10 single points of a cluster lifted off its slab, with the search for lower states, in the DFT code, 2 runs (6 atoms): 615 to 1,279 s each on 8 vCPUs (AMD EPYC 9755, Intel Xeon)."]}